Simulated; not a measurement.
{"material": "Fm-3m Ir(111) on P4₂/mnm MgTa₂O₆(101)", "family": "metals on semiconductors and insulators", "design": {"substrate": "MgTa2O6", "film": "Ir", "fit": 1}, "method": "One abrupt interface between two stoichiometric slabs in vacuum, at 0 K, with the film strained to the substrate. Indices are on the axes of each space group's standard setting. Each crystal was relaxed beforehand in r²SCAN+rVV10 in VASP. The learned potential PET-MAD ranked its faces and endings, and with D3 chose the arrangement, and but for magnetic metals and some other magnets set the film's thinning and inner displacements and each slab's far face, which DFT holds as they are. r²SCAN+rVV10 in our DFT code (PAW, 480 eV, dipole correction) relaxed up to 6 Å on each side of the interface, and the same atoms of each slab alone, for up to three pairs of endings. The values are those of the pair with the highest work of separation less the cost of its two cuts, which is the potential's less what the bare slabs gain in DFT. Band edges are those of the unstrained bulk crystals in HSE06, plus any spin–orbit shift from r²SCAN in VASP, lined up by the atoms' potentials in each slab's middle, and followed to the interface along any field there.", "check_against_measurements": {"summary": "The barriers were compared with published measurements on 249 pairs, whatever face was measured and with a pair's two barriers related by its measured gap, and were 0.45 eV off for electrons and 0.53 for holes (root mean square), with the largest misses on wide gaps. Their differences between two substrates under one metal beat predicting none, though for electrons only narrowly without the gaps of over 5 eV, but those between two metals on one substrate didn't: they were 0.44 eV off against 0.38, though 70% of those measured at 0.2 eV or more had the right sign. The works were compared with those of 62 pairs, mostly from liquid drops on ceramics or glass and then raised by 28% (the median by which the solid metals' calculated surface energies exceed their liquids' measured surface tensions), and were 0.76 J/m² too high on average, most of all on nitrides, SiC and diamond, and their differences were worse than predicting none (1.04 against 0.54 J/m²). The dipole is unchecked. Where two metals' barriers were calculated to differ by 0.65 eV or more, the measured difference was typically a third of that, so a ranking of metals is the calculation's, and may not hold in real contacts. The 25 electron barriers that were calculated at 0.6 eV or less, with 1.5 eV or more for holes, were 0.5 eV too low on average. About a fifth of the library was added after this comparison: most of its magnets, ordered alloys and semimetals, every crystal of over 24 atoms, and those with Pr, Nd or a noble gas. Eleven electron barriers with those metals, seven of them Cr's, were then 0.77 eV off, or 0.43 without Cr on BN, which was 2.2 eV too low. Three more were stopped unfinished.", "properties": {"electron barrier": {"bar": "missed, with an error in a change of substrate of 0.63 eV, against a bar of 0.40 and 1.31 for predicting no change", "least_change_taken_as_resolved": "0.65 eV"}, "hole barrier": {"bar": "missed, with an error in a change of substrate of 0.80 eV, against a bar of 0.40 and 1.71 for predicting no change", "least_change_taken_as_resolved": "0.8 eV"}}, "failed": {"a barrier's change between two metals on one substrate": "an error of 0.44 eV, against a bar of 0.40 and 0.38 for predicting no change", "work of separation": "an error in a change of 1.04 J/m², against a bar of 0.45 and 0.54 for predicting no change"}}, "known_limit": "Against measurements of liquid metals on crystals with a gap, this method's works of separation did worse than predicting no change. They are those of ideal, clean faces, and can be many times the measured ones, above all on diamond, SiC and nitrides.", "warnings": ["Nothing tests how far the two crystals would react in time, or whether this interface could be grown. Other faces, endings or oxygen contents can give very different values."], "caution": "Some of these results are doubtful; see the notes after them.", "substrate": {"formula": "MgTa2O6", "space_group": "P4_2/mnm", "lattice_lengths_A": [4.706, 4.706, 9.176], "face": "(101)", "cells_in_the_ending": 1, "outer_planes_before_relaxing": "MgO₂, Ta₂O₄ at 1.5 Å, Ta₂O₄ at 2.9 Å (the cut goes through a plane of Mg₂O₄, and leaves it partly filled, with MgO₂)", "on_the_relaxed_bare_face": "each element's outermost atom lies at a depth of 0.0 Å for O, 0.4 Å for Mg and 1.5 Å for Ta", "hse06_gap_eV": 4.44, "r2scan_rvv10_gap_without_spin_orbit_coupling_eV": 3.41, "spin_orbit_coupling_included": true, "bare_ionisation_energy_eV": 7.89, "bare_electron_affinity_eV": 3.44}, "film": {"formula": "Ir", "space_group": "Fm-3m", "lattice_lengths_A": [3.833, 3.833, 3.833], "face": "(111)", "cells_in_the_ending": 1, "outer_planes_before_relaxing": "Ir, Ir at 2.2 Å", "note": "The lattice lengths are the unstrained crystal's, and the bare levels the strained film's.", "bare_work_function_eV": 5.65}, "fit": "8 cells of Ir(111) on 1 of MgTa₂O₆(101), with [1-21] along [010], in 48.5 Å² and 138 atoms; the film is strained by +0.2% and −4.9% in the plane and +1.3% along its normal", "values": {"electron_barrier_eV": 1.06, "hole_barrier_eV": 3.38, "work_of_separation_J_per_m2": 0.93, "shortest_distance_across_A": 2.07, "interface_dipole_eV": 1.14}, "standard_errors": {}, "definitions": {"electron_barrier_eV": "The substrate's conduction edge less the Fermi level.", "hole_barrier_eV": "The Fermi level less the substrate's valence edge.", "work_of_separation_J_per_m2": "The energy to part the interface into two relaxed slabs, with the film still strained.", "shortest_distance_across_A": "The shortest distance between an atom of the substrate and one of the film.", "interface_dipole_eV": "How far joining raises the film's levels against the substrate's, from where a common vacuum level puts them."}, "search": ["the learned potential PET-MAD, with D3's dispersion, relaxed 32 placings, and has a work of separation of 1.02 J/m² for this one", "MgTa₂O₆ ends, before relaxing and in one cell of its face, in MgO₂, Ta₂O₄ at 1.5 Å, Ta₂O₄ at 2.9 Å (the cut goes through a plane of Mg₂O₄, and leaves it partly filled, with MgO₂)"], "other_endings": [], "bonding": "shortest distance across 2.07 Å (Ir–O, the film's atom first); contacts within 1.17 times their covalent radii and 0.7 Å of both atoms' shortest: Ir–O 4.1 per nm² at 2.07–2.12 Å, Ir–Mg 4.1 per nm² at 2.70–2.80 Å", "structure": {"cell_A": [[4.706, 0.0, 0.0], [0.0, 10.312, 0.0], [0.0, 0.0, 48.0]], "symbols": "O Mg O O O Ta Ta O O O O Ta Ta O O O O Mg Mg O O O O Ta Ta O O O O Ta Ta O O O O Mg Mg O O O O Ta Ta O O O O Ta Ta O O O O Mg Mg O O O O Ta Ta O O O O Ta Ta O O O O Mg Mg O O O O Ta Ta O O O O Ta Ta O O O Mg O Ir Ir Ir Ir Ir Ir Ir Ir Ir Ir Ir Ir Ir Ir Ir Ir Ir Ir Ir Ir Ir Ir Ir Ir Ir Ir Ir Ir Ir Ir Ir Ir Ir Ir Ir Ir Ir Ir Ir Ir Ir Ir Ir Ir Ir Ir Ir Ir", "substrate_atoms": 90, "positions_from_the_learned_potential_A": [[4.17, 10.28, 6.83], [0.15, 1.8, 7.24], [1.29, 3.39, 7.01], [3.35, 2.4, 8.39], [3.88, 7.61, 8.17], [4.54, 9.39, 8.37], [2.14, 4.16, 8.45], [1.37, 5.85, 8.45], [1.13, 0.64, 8.57], [3.34, 10.02, 9.66], [3.77, 4.89, 9.37], [0.02, 6.63, 9.64], [2.4, 1.44, 9.79], [1.37, 3.18, 9.87], [1.0, 8.35, 9.73], [3.75, 2.05, 11.07], [3.34, 7.14, 11.01], [4.66, 3.93, 11.15], [2.32, 8.99, 11.15], [0.97, 5.75, 11.2], [1.41, 0.57, 11.28], [3.24, 4.54, 12.43], [3.81, 9.69, 12.44], [0.0, 1.16, 12.53], [2.35, 6.31, 12.53], [1.4, 8.03, 12.71], [0.95, 2.88, 12.71], [3.3, 1.85, 13.74], [3.76, 7.01, 13.74], [0.0, 8.73, 13.93], [2.35, 3.57, 13.93], [1.46, 5.35, 14.03], [0.9, 0.2, 14.03], [3.76, 4.16, 15.21], [3.3, 9.31, 15.21], [0.0, 6.02, 15.32], [2.35, 0.86, 15.32], [0.95, 7.88, 15.43], [1.4, 2.72, 15.43], [3.25, 6.68, 16.62], [3.81, 1.53, 16.62], [0.0, 3.3, 16.71], [2.35, 8.46, 16.71], [1.4, 10.18, 16.9], [0.95, 5.02, 16.9], [3.3, 4.0, 17.93], [3.76, 9.16, 17.93], [0.0, 0.57, 18.12], [2.35, 5.72, 18.12], [1.46, 7.5, 18.21], [0.9, 2.34, 18.21], [3.76, 6.3, 19.4], [3.3, 1.15, 19.4], [0.0, 8.16, 19.51], [2.35, 3.01, 19.51], [0.95, 10.03, 19.62], [1.4, 4.87, 19.62], [3.25, 8.83, 20.8], [3.81, 3.67, 20.8], [0.0, 5.45, 20.9], [2.35, 0.3, 20.9], [1.4, 2.01, 21.09], [0.95, 7.17, 21.09], [3.3, 6.15, 22.12], [3.76, 0.99, 22.12], [4.7, 2.71, 22.31], [2.36, 7.86, 22.26], [1.46, 9.63, 22.4], [0.88, 4.49, 22.42], [3.74, 8.43, 23.59], [3.32, 3.29, 23.61], [4.68, 0.0, 23.63], [2.32, 5.11, 23.67], [0.98, 1.88, 23.83], [1.39, 6.99, 23.78], [3.35, 0.65, 25.04], [3.74, 5.81, 25.0], [0.04, 7.57, 25.04], [2.38, 2.38, 25.14], [1.46, 4.14, 25.44], [0.98, 9.32, 25.13], [3.47, 8.38, 26.34], [3.78, 3.15, 26.32], [4.59, 4.82, 26.38], [2.22, 9.94, 26.37], [1.59, 1.42, 26.65], [0.98, 6.63, 26.47], [3.62, 5.51, 27.84], [2.45, 7.19, 27.69], [1.55, 9.18, 27.92], [4.28, 9.28, 41.17], [0.39, 8.0, 38.98], [3.55, 8.0, 36.75], [4.35, 9.29, 34.5], [0.47, 8.0, 32.3], [3.64, 8.01, 30.13], [4.28, 1.55, 41.17], [0.39, 0.26, 38.98], [3.55, 0.26, 36.75], [4.35, 1.55, 34.5], [0.47, 0.25, 32.25], [3.62, 0.27, 30.09], [1.93, 0.26, 41.17], [2.74, 9.28, 38.98], [1.2, 9.29, 36.75], [1.99, 0.26, 34.5], [2.8, 9.28, 32.29], [1.26, 9.29, 29.95], [4.28, 4.13, 41.17], [0.39, 2.84, 38.98], [3.55, 2.84, 36.75], [4.35, 4.13, 34.5], [0.46, 2.83, 32.29], [3.62, 2.83, 30.1], [1.93, 2.84, 41.17], [2.74, 1.55, 38.98], [1.2, 1.55, 36.75], [2.0, 2.84, 34.5], [2.81, 1.55, 32.29], [1.28, 1.56, 30.1], [4.28, 6.7, 41.17], [0.39, 5.42, 38.98], [3.55, 5.42, 36.75], [4.35, 6.7, 34.5], [0.44, 5.41, 32.28], [3.61, 5.41, 29.91], [1.93, 5.42, 41.17], [2.74, 4.13, 38.98], [1.2, 4.13, 36.75], [2.0, 5.42, 34.5], [2.82, 4.14, 32.25], [1.25, 4.12, 30.06], [1.93, 7.99, 41.17], [2.74, 6.71, 38.98], [1.2, 6.71, 36.75], [2.0, 8.0, 34.51], [2.82, 6.7, 32.27], [1.25, 6.7, 30.14]], "relaxed_positions_A": [[4.17, 10.28, 6.83], [0.15, 1.8, 7.24], [1.29, 3.39, 7.01], [3.35, 2.4, 8.39], [3.88, 7.61, 8.17], [4.54, 9.39, 8.37], [2.14, 4.16, 8.45], [1.37, 5.85, 8.45], [1.13, 0.64, 8.57], [3.34, 10.02, 9.66], [3.77, 4.89, 9.37], [0.02, 6.63, 9.64], [2.4, 1.44, 9.79], [1.37, 3.18, 9.87], [1.0, 8.35, 9.73], [3.75, 2.05, 11.07], [3.34, 7.14, 11.01], [4.66, 3.93, 11.15], [2.32, 8.99, 11.15], [0.97, 5.75, 11.2], [1.41, 0.57, 11.28], [3.24, 4.54, 12.43], [3.81, 9.69, 12.44], [0.0, 1.16, 12.53], [2.35, 6.31, 12.53], [1.4, 8.03, 12.71], [0.95, 2.88, 12.71], [3.3, 1.85, 13.74], [3.76, 7.01, 13.74], [0.0, 8.73, 13.93], [2.35, 3.57, 13.93], [1.46, 5.35, 14.03], [0.9, 0.2, 14.03], [3.76, 4.16, 15.21], [3.3, 9.31, 15.21], [0.0, 6.02, 15.32], [2.35, 0.86, 15.32], [0.95, 7.88, 15.43], [1.4, 2.72, 15.43], [3.25, 6.68, 16.62], [3.81, 1.53, 16.62], [0.0, 3.3, 16.71], [2.35, 8.46, 16.71], [1.4, 10.18, 16.9], [0.95, 5.02, 16.9], [3.3, 4.0, 17.93], [3.76, 9.16, 17.93], [0.0, 0.57, 18.12], [2.35, 5.72, 18.12], [1.46, 7.5, 18.21], [0.9, 2.34, 18.21], [3.76, 6.3, 19.4], [3.3, 1.15, 19.4], [0.0, 8.16, 19.51], [2.35, 3.01, 19.51], [0.95, 10.03, 19.62], [1.4, 4.87, 19.62], [3.25, 8.83, 20.8], [3.81, 3.67, 20.8], [0.0, 5.45, 20.9], [2.35, 0.3, 20.9], [1.4, 2.01, 21.09], [0.95, 7.17, 21.09], [3.3, 6.15, 22.12], [3.76, 0.99, 22.12], [4.7, 2.72, 22.34], [2.36, 7.87, 22.28], [1.45, 9.64, 22.39], [0.89, 4.5, 22.41], [3.74, 8.44, 23.59], [3.31, 3.3, 23.6], [4.68, 0.02, 23.66], [2.32, 5.11, 23.69], [0.98, 1.89, 23.83], [1.38, 7.0, 23.78], [3.35, 0.67, 25.05], [3.76, 5.82, 25.02], [0.02, 7.58, 25.06], [2.39, 2.41, 25.18], [1.46, 4.16, 25.43], [0.99, 9.32, 25.15], [3.46, 8.39, 26.34], [3.78, 3.18, 26.31], [4.61, 4.85, 26.44], [2.21, 9.96, 26.4], [1.54, 1.44, 26.63], [0.99, 6.64, 26.46], [3.61, 5.52, 27.86], [2.45, 7.22, 27.71], [1.52, 9.23, 27.94], [4.33, 9.28, 41.14], [0.43, 8.0, 38.94], [3.59, 8.0, 36.72], [4.39, 9.29, 34.49], [0.5, 8.0, 32.27], [3.69, 8.02, 30.09], [4.33, 1.55, 41.14], [0.43, 0.26, 38.94], [3.59, 0.26, 36.72], [4.38, 1.56, 34.48], [0.5, 0.26, 32.24], [3.67, 0.28, 30.06], [1.97, 0.26, 41.14], [2.78, 9.29, 38.94], [1.24, 9.29, 36.72], [2.03, 0.27, 34.47], [2.85, 9.29, 32.26], [1.31, 9.29, 30.0], [4.33, 4.13, 41.14], [0.43, 2.84, 38.94], [3.59, 2.84, 36.72], [4.38, 4.13, 34.47], [0.49, 2.84, 32.25], [3.66, 2.83, 30.04], [1.97, 2.84, 41.14], [2.78, 1.55, 38.94], [1.24, 1.55, 36.72], [2.03, 2.84, 34.48], [2.84, 1.56, 32.25], [1.32, 1.57, 30.05], [4.33, 6.71, 41.14], [0.43, 5.42, 38.94], [3.59, 5.42, 36.72], [4.38, 6.71, 34.49], [0.48, 5.41, 32.25], [3.67, 5.42, 29.98], [1.97, 5.42, 41.14], [2.78, 4.13, 38.94], [1.24, 4.13, 36.72], [2.04, 5.42, 34.48], [2.85, 4.14, 32.23], [1.3, 4.12, 30.03], [1.97, 8.0, 41.14], [2.78, 6.71, 38.94], [1.24, 6.71, 36.72], [2.03, 8.0, 34.49], [2.85, 6.71, 32.25], [1.29, 6.7, 30.09]], "largest_force_eV_per_A": 0.017}, "notes_on_the_results": {"warnings": ["MgTa₂O₆'s bare levels, and so the dipole, are those of its partly filled plane, and may be far from a real surface's. So may the line-up, where the crystals hardly bond."]}, "run_times": ["structure search with the learned potential PET-MAD and D3 (138 atoms): 345 s on 16 vCPUs (AMD EPYC).", "r²SCAN+rVV10 potentials and edges of a bulk crystal in our DFT code (18 atoms): 7 s on 16 vCPUs (AMD EPYC).", "HSE06 band edges of a bulk crystal in our DFT code (18 atoms): 15 s on 16 vCPUs (Intel Xeon).", "r²SCAN+rVV10 relaxation of a slab in our DFT code, 3 runs (48 to 138 atoms): 45 to 938 s each on 16 vCPUs (Intel Xeon).", "r²SCAN+rVV10 single point of a slab in our DFT code (138 atoms): 162 s on 60 vCPUs (AMD EPYC).", "r²SCAN+rVV10 single point of a slab in our DFT code, 2 runs (48 to 90 atoms): 87 to 177 s each on 16 vCPUs (Intel Xeon)."]}